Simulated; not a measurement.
{"series": "Selective deposition: Ru(PhEt)(Et-chd) [(1-ethyl-1,4-cyclohexadiene)(ethylbenzene)ruthenium] on a layer of each inhibitor on amorphous Si₃N₄ with 4.3 NH₂ and 4.3 NH per nm²", "what_changes": "the inhibitor", "about": "These values are gathered from the members' own records, and the series may have further members that aren't given here. A pair of members is compared in the methods that have both. The methods disagree on it if two put it in opposite orders, each by more than any stated margin, and it's otherwise too close to tell if one is within that margin. Signs are counted likewise. A percentage is null where the mean size is within the margin. Agreement between methods doesn't show that they're right.", "quantities": [{"quantity": "the whole precursor's adsorption energy on the full layer, in eV", "methods_and_checks": ["Plane-wave PAW DFT on slabs in the DFT code. Learned potentials proposed the structures, r²SCAN+rVV10 converged them, and any other method is a single point on those. Energies have no zero-point terms. Each member has the fastest of its searched reactions, by transition-state theory at 250 °C and 10 Pa, so the sort can change along the series. A product can fall back until its by-product leaves, or until a further step uses it up, which is assumed to take a second. An H atom that splits off an arriving molecule on a metal is assumed not to return. The layer is one packing in a small periodic cell, on an ideal slab, and a missing molecule repeats in every cell. A real layer has a range of gaps, and boundaries and dirt, and can spread aside to make room. A co-reactant can also change it, as by hydrolysing a silane's remaining ligands. So these numbers don't say whether a real film grows. No barrier in a layer has been checked against a measurement. Forty cases on layers were searched again, from another seed and with twice the effort. In r²SCAN+rVV10, 76 bound states moved by 0.06 eV on average (5% of the binding), and three were lower by 0.2 to 0.9 eV. 126 reactions' tops moved by 0.15 eV (13% of their mean distance from the gas's level): 12 were lower by 0.2 to 1.3 eV, and 14 higher by 0.2 to 1.0. So the fastest rate at 250 °C moved over a hundredfold on 17 of 75 faces. Both searches share their potentials and their rules for sites, and can miss the same path. These are calculated steps on ideal slabs, and no forecast of whether or where a film grows, even where the methods agree. A rule that we built on such steps called 22 of 50 published cases of selective deposition rightly (44%), where always saying “no selectivity” gets 25."], "members": [{"member": "AcOH [acetic acid]", "r²SCAN+rVV10": -0.97, "rev-vdW-DF2": -0.83, "optB88-vdW": -1.25, "HSE06-D3(BJ)": -0.96, "ωB97M-V": -1.13}, {"member": "Hacac [acetylacetone (enol)]", "r²SCAN+rVV10": -0.89, "rev-vdW-DF2": -0.83, "optB88-vdW": -1.21, "HSE06-D3(BJ)": -0.93}, {"member": "butanal", "r²SCAN+rVV10": -1.05, "rev-vdW-DF2": -0.94, "optB88-vdW": -1.3, "HSE06-D3(BJ)": -1.18}], "agreement": {"margin": 0.1, "all methods": {"on_each_member's_sign": {"agree": 3, "disagree": 0}, "on_each_pair's_order": {"agree": 0, "disagree": 0, "too_close_to_tell": 3}}, "rev-vdW-DF2 against r²SCAN+rVV10": {"on_each_member's_sign": {"agree": 3, "disagree": 0}, "on_each_pair's_order": {"agree": 1, "disagree": 0, "too_close_to_tell": 2}, "mean_difference": 0.103, "mean_absolute_difference_as_percent_of_the_mean_size": 10.7, "mean_absolute_difference_in_changes_between_members_as_percent_of_their_mean_size": 50.0}, "optB88-vdW against r²SCAN+rVV10": {"on_each_member's_sign": {"agree": 3, "disagree": 0}, "on_each_pair's_order": {"agree": 0, "disagree": 0, "too_close_to_tell": 3}, "mean_difference": -0.283, "mean_absolute_difference_as_percent_of_the_mean_size": 29.2, "mean_absolute_difference_in_changes_between_members_as_percent_of_their_mean_size": 43.7}, "HSE06-D3(BJ) against r²SCAN+rVV10": {"on_each_member's_sign": {"agree": 3, "disagree": 0}, "on_each_pair's_order": {"agree": 1, "disagree": 0, "too_close_to_tell": 2}, "mean_difference": -0.0533, "mean_absolute_difference_as_percent_of_the_mean_size": 6.2, "mean_absolute_difference_in_changes_between_members_as_percent_of_their_mean_size": 87.5}}}, {"quantity": "the energy of the fastest reaction's top on the full layer, from the reactants, in eV", "methods_and_checks": ["Plane-wave PAW DFT on slabs in the DFT code. Learned potentials proposed the structures, r²SCAN+rVV10 converged them, and any other method is a single point on those. Energies have no zero-point terms. Each member has the fastest of its searched reactions, by transition-state theory at 250 °C and 10 Pa, so the sort can change along the series. A product can fall back until its by-product leaves, or until a further step uses it up, which is assumed to take a second. An H atom that splits off an arriving molecule on a metal is assumed not to return. The layer is one packing in a small periodic cell, on an ideal slab, and a missing molecule repeats in every cell. A real layer has a range of gaps, and boundaries and dirt, and can spread aside to make room. A co-reactant can also change it, as by hydrolysing a silane's remaining ligands. So these numbers don't say whether a real film grows. No barrier in a layer has been checked against a measurement. Forty cases on layers were searched again, from another seed and with twice the effort. In r²SCAN+rVV10, 76 bound states moved by 0.06 eV on average (5% of the binding), and three were lower by 0.2 to 0.9 eV. 126 reactions' tops moved by 0.15 eV (13% of their mean distance from the gas's level): 12 were lower by 0.2 to 1.3 eV, and 14 higher by 0.2 to 1.0. So the fastest rate at 250 °C moved over a hundredfold on 17 of 75 faces. Both searches share their potentials and their rules for sites, and can miss the same path. These are calculated steps on ideal slabs, and no forecast of whether or where a film grows, even where the methods agree. A rule that we built on such steps called 22 of 50 published cases of selective deposition rightly (44%), where always saying “no selectivity” gets 25."], "members": [{"member": "AcOH [acetic acid]", "note": "[C₂H₃O₂]* + Ru(PhEt)(Et-chd) → [C₂H₃O₂]Ru(PhEt)* + Et-chd, where the inhibitor's group is in square brackets. Its top is a constrained structure, and no saddle. Its products apart lie higher still.", "r²SCAN+rVV10": 1.65, "rev-vdW-DF2": 1.74, "optB88-vdW": 1.25, "HSE06-D3(BJ)": 1.66, "ωB97M-V": 1.54}, {"member": "Hacac [acetylacetone (enol)]", "note": "[C₅H₇O₂]* + Ru(PhEt)(Et-chd) → [C₅H₇O₂]Ru(PhEt)* + Et-chd, where the inhibitor's group is in square brackets. Its top is a constrained structure, and no saddle. Its products apart lie higher still.", "r²SCAN+rVV10": 1.32, "rev-vdW-DF2": 1.4, "optB88-vdW": 0.97, "HSE06-D3(BJ)": 1.42}, {"member": "butanal", "note": "Ru(PhEt)(Et-chd) → Ru(PhEt)* + Et-chd. Its top is a constrained structure, and no saddle.", "rev-vdW-DF2": 0.8, "optB88-vdW": 0.3, "HSE06-D3(BJ)": 0.68}]}, {"quantity": "the whole precursor's adsorption energy on the layer with one molecule missing, in eV", "methods_and_checks": ["Plane-wave PAW DFT on slabs in the DFT code. Learned potentials proposed the structures, r²SCAN+rVV10 converged them, and any other method is a single point on those. Energies have no zero-point terms. Each member has the fastest of its searched reactions, by transition-state theory at 250 °C and 10 Pa, so the sort can change along the series. A product can fall back until its by-product leaves, or until a further step uses it up, which is assumed to take a second. An H atom that splits off an arriving molecule on a metal is assumed not to return. The layer is one packing in a small periodic cell, on an ideal slab, and a missing molecule repeats in every cell. A real layer has a range of gaps, and boundaries and dirt, and can spread aside to make room. A co-reactant can also change it, as by hydrolysing a silane's remaining ligands. So these numbers don't say whether a real film grows. No barrier in a layer has been checked against a measurement. Forty cases on layers were searched again, from another seed and with twice the effort. In r²SCAN+rVV10, 76 bound states moved by 0.06 eV on average (5% of the binding), and three were lower by 0.2 to 0.9 eV. 126 reactions' tops moved by 0.15 eV (13% of their mean distance from the gas's level): 12 were lower by 0.2 to 1.3 eV, and 14 higher by 0.2 to 1.0. So the fastest rate at 250 °C moved over a hundredfold on 17 of 75 faces. Both searches share their potentials and their rules for sites, and can miss the same path. These are calculated steps on ideal slabs, and no forecast of whether or where a film grows, even where the methods agree. A rule that we built on such steps called 22 of 50 published cases of selective deposition rightly (44%), where always saying “no selectivity” gets 25."], "members": [{"member": "AcOH [acetic acid]", "r²SCAN+rVV10": -1.02, "rev-vdW-DF2": -0.87, "optB88-vdW": -1.29, "HSE06-D3(BJ)": -1.01}, {"member": "Hacac [acetylacetone (enol)]", "r²SCAN+rVV10": -0.85, "rev-vdW-DF2": -0.72, "optB88-vdW": -1.12, "HSE06-D3(BJ)": -0.84}], "agreement": {"margin": 0.1, "all methods": {"on_each_member's_sign": {"agree": 2, "disagree": 0}, "on_each_pair's_order": {"agree": 1, "disagree": 0}}, "rev-vdW-DF2 against r²SCAN+rVV10": {"on_each_member's_sign": {"agree": 2, "disagree": 0}, "on_each_pair's_order": {"agree": 1, "disagree": 0}, "mean_difference": 0.14, "mean_absolute_difference_as_percent_of_the_mean_size": 15.0, "mean_absolute_difference_in_changes_between_members_as_percent_of_their_mean_size": 11.8}, "optB88-vdW against r²SCAN+rVV10": {"on_each_member's_sign": {"agree": 2, "disagree": 0}, "on_each_pair's_order": {"agree": 1, "disagree": 0}, "mean_difference": -0.27, "mean_absolute_difference_as_percent_of_the_mean_size": 28.9, "mean_absolute_difference_in_changes_between_members_as_percent_of_their_mean_size": 0.0}, "HSE06-D3(BJ) against r²SCAN+rVV10": {"on_each_member's_sign": {"agree": 2, "disagree": 0}, "on_each_pair's_order": {"agree": 1, "disagree": 0}, "mean_difference": 0.01, "mean_absolute_difference_as_percent_of_the_mean_size": 1.1, "mean_absolute_difference_in_changes_between_members_as_percent_of_their_mean_size": 0.0}}}]}